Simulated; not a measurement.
{"material": "P3₁21 BiPO₄(0001) on P-3m1 Ge₂As₂Te₅(0001)", "family": "junctions of semiconductors and insulators", "design": {"substrate": "Ge2As2Te5", "film": "BiPO4", "fit": 1}, "method": "One abrupt interface between two stoichiometric slabs in vacuum, at 0 K, with the film strained to the substrate. Indices are on the axes of each space group's standard setting. Each crystal was relaxed beforehand in r²SCAN+rVV10 in VASP. The learned potential PET-MAD ranked its faces and endings, and with D3 chose the arrangement, and but for magnetic metals and some other magnets set the film's thinning and inner displacements and each slab's far face, which DFT holds as they are. r²SCAN+rVV10 in our DFT code (PAW, 480 eV, dipole correction) relaxed up to 6 Å on each side of the interface, and the same atoms of each slab alone, for up to three pairs of endings. The values are those of the pair with the highest work of separation less the cost of its two cuts, which is the potential's less what the bare slabs gain in DFT. Band edges are those of the unstrained bulk crystals in HSE06, plus any spin–orbit shift, lined up by the atoms' potentials in each slab's middle, and followed to the interface along any field there. The spin–orbit shifts of Ge₂As₂Te₅ and BiPO₄ are HSE06's own, on that build. They're how far the whole zone's edges move, against the mean potential, when the coupling is turned on.", "check_against_measurements": {"summary": "The valence offsets were compared with published measurements on 103 pairs, whatever face was measured, and the conduction offsets on 40, many of them derived from measured gaps. They were 0.91 and 0.93 eV off (root mean square). Half of the valence offsets were within 0.38 eV, but 19 missed by over 1 eV, and the worst by 3.9 eV. Sorted afterwards, those with a face that is said to be made neutral by a partly filled plane, or with a warning of a field, did no better than predicting no change, and those with a gap of over 6 eV were about 1.2 eV off. The work and the dipole are unchecked. About a fifth of the library was added after this comparison: most of its magnets, ordered alloys and semimetals, every crystal of over 24 atoms, and those with Pr, Nd or a noble gas.", "properties": {"valence offset": {"bar": "missed, with a mean error in a change of 0.92 eV, against a bar of 0.35 and 1.76 for predicting no change", "least_change_taken_as_resolved": "0.95 eV"}, "conduction offset": {"bar": "missed, with a mean error in a change of 0.70 eV, against a bar of 0.35 and 1.42 for predicting no change", "least_change_taken_as_resolved": "0.95 eV"}}}, "warnings": ["Nothing tests how far the two crystals would react in time, or whether this interface could be grown. Other faces, endings or oxygen contents can give very different values."], "caution": "Some of these results are doubtful; see the notes after them.", "substrate": {"formula": "Ge2As2Te5", "space_group": "P-3m1", "lattice_lengths_A": [4.111, 4.111, 16.885], "face": "(0001)", "cells_in_the_ending": 1, "outer_planes_before_relaxing": "Te, As at 1.5 Å", "on_the_relaxed_bare_face": "each element's outermost atom lies at a depth of 0.0 Å for Te, 1.5 Å for As and 5.1 Å for Ge", "hse06_gap_eV": 0.41, "r2scan_rvv10_gap_without_spin_orbit_coupling_eV": 0.33, "spin_orbit_coupling_included": true, "bare_ionisation_energy_eV": 4.71, "bare_electron_affinity_eV": 4.3}, "film": {"formula": "BiPO4", "space_group": "P3_121", "lattice_lengths_A": [6.953, 6.953, 6.444], "face": "(0001)", "cells_in_the_ending": 2, "outer_planes_before_relaxing": "BiO₄, P₂ at 1.1 Å, Bi₂O₆ at 2.1 Å, O₂ at 2.4 Å", "on_the_relaxed_bare_face": "each element's outermost atom lies at a depth of 0.0 Å for O, 0.2 Å for Bi and 0.9 Å for P", "note": "The lattice lengths are the unstrained crystal's, and the bare levels the strained film's.", "hse06_gap_eV": 4.91, "r2scan_rvv10_gap_without_spin_orbit_coupling_eV": 4.89, "spin_orbit_coupling_included": true, "bare_ionisation_energy_eV": 8.16, "bare_electron_affinity_eV": 3.26}, "fit": "2 cells of BiPO₄(0001) on 6 of Ge₂As₂Te₅(0001), with [1-210] along [1-100], in 87.8 Å² and 216 atoms; the film is strained by +2.4% and +2.4% in the plane and −0.6% along its normal", "values": {"valence_offset_eV": -2.83, "conduction_offset_eV": 1.67, "work_of_separation_J_per_m2": 0.32, "shortest_distance_across_A": 2.85, "interface_dipole_eV": 0.62, "alignment": "straddling (type I), with the lower conduction edge in Ge₂As₂Te₅ and the higher valence edge in Ge₂As₂Te₅"}, "standard_errors": {}, "definitions": {"valence_offset_eV": "The film's valence edge less the substrate's.", "conduction_offset_eV": "The film's conduction edge less the substrate's.", "work_of_separation_J_per_m2": "The energy to part the interface into two relaxed slabs, with the film still strained.", "shortest_distance_across_A": "The shortest distance between an atom of the substrate and one of the film.", "interface_dipole_eV": "How far joining raises the film's levels against the substrate's, from where a common vacuum level puts them."}, "search": ["the learned potential PET-MAD, with D3's dispersion, relaxed 32 placings, and has a work of separation of 0.34 J/m² for this one", "Ge₂As₂Te₅ ends, before relaxing and in one cell of its face, in Te, As at 1.5 Å", "BiPO₄(0001) is made neutral by a partly filled outer plane, and ends, before relaxing and in 2 cells of its face, in BiO₄, P₂ at 1.1 Å, Bi₂O₆ at 2.1 Å, O₂ at 2.4 Å", "BiPO₄ is chiral, and the search may have laid it in either hand"], "other_endings": [], "bonding": "shortest distance across 2.85 Å (O–Te, the film's atom first); contacts within 1.17 times their covalent radii and 0.7 Å of both atoms' shortest: Bi–Te 1.1 per nm² at 3.07 Å", "structure": {"cell_A": [[0.0, 7.12, 0.0], [-12.333, 0.0, 0.0], [0.0, 0.0, 67.2]], "symbols": "Te As Te Ge Te Ge Te As Te Te As Te Ge Te Ge Te As Te Te As Te Ge Te Ge Te As Te Te As Te Ge Te Ge Te As Te Te As Te Ge Te Ge Te As Te Te As Te Ge Te Ge Te As Te Te As Te Ge Te Ge Te As Te Te As Te Ge Te Ge Te As Te Te As Te Ge Te Ge Te As Te Te As Te Ge Te Ge Te As Te Te As Te Ge Te Ge Te As Te Te As Te Ge Te Ge Te As Te Bi O O O O P P O O O O Bi Bi O O O O P P O O O O Bi Bi O O O O P P O O O O Bi Bi O O O O P P O O O O Bi Bi O O O O P P O O O O Bi Bi O O O O P P O O O O Bi Bi O O O O P P O O O O Bi Bi O O O O P P O O O O Bi Bi O O O O P P O O O O Bi", "substrate_atoms": 108, "positions_from_the_learned_potential_A": [[-6.17, 1.19, 7.68], [-8.22, 0.0, 9.24], [-8.22, 2.37, 11.07], [-6.17, 1.19, 12.77], [-8.22, 0.0, 14.54], [-8.22, 2.37, 16.31], [-6.17, 1.19, 18.01], [-8.22, 0.0, 19.88], [-8.22, 2.37, 21.41], [-6.17, 1.19, 24.55], [-8.22, 0.0, 26.08], [-8.22, 2.37, 27.95], [-6.17, 1.19, 29.65], [-8.22, 0.0, 31.42], [-8.22, 2.37, 33.2], [-6.14, 1.19, 34.88], [-8.21, 7.01, 36.71], [-8.26, 2.38, 38.33], [-8.22, 4.75, 7.68], [-10.28, 3.56, 9.24], [-10.27, 5.94, 11.07], [-8.22, 4.75, 12.77], [-10.28, 3.56, 14.54], [-10.28, 5.93, 16.31], [-8.22, 4.75, 18.01], [-10.28, 3.56, 19.88], [-10.28, 5.93, 21.41], [-8.22, 4.75, 24.55], [-10.28, 3.56, 26.08], [-10.28, 5.93, 27.95], [-8.22, 4.75, 29.65], [-10.28, 3.56, 31.42], [-10.28, 5.93, 33.2], [-8.2, 4.76, 34.9], [-10.29, 3.44, 36.74], [-10.33, 6.0, 38.12], [-2.05, 1.19, 7.68], [-4.11, 0.0, 9.24], [-4.11, 2.37, 11.07], [-2.06, 1.19, 12.77], [-4.11, 0.0, 14.54], [-4.11, 2.37, 16.31], [-2.06, 1.19, 18.01], [-4.11, 0.0, 19.88], [-4.11, 2.37, 21.41], [-2.06, 1.19, 24.55], [-4.11, 0.0, 26.08], [-4.11, 2.37, 27.95], [-2.06, 1.19, 29.65], [-4.11, 0.0, 31.42], [-4.11, 2.37, 33.2], [-2.07, 1.19, 34.9], [-4.11, 0.01, 36.77], [-4.09, 2.42, 38.38], [-4.11, 4.75, 7.68], [-6.17, 3.56, 9.24], [-6.16, 5.94, 11.07], [-4.11, 4.75, 12.77], [-6.17, 3.56, 14.54], [-6.17, 5.93, 16.31], [-4.11, 4.75, 18.01], [-6.17, 3.56, 19.88], [-6.17, 5.93, 21.41], [-4.11, 4.75, 24.55], [-6.17, 3.56, 26.08], [-6.17, 5.93, 27.95], [-4.11, 4.75, 29.65], [-6.17, 3.56, 31.42], [-6.17, 5.93, 33.2], [-4.11, 4.76, 34.92], [-6.14, 3.56, 36.8], [-6.14, 5.92, 38.3], [-10.28, 1.19, 7.68], [-12.33, 0.0, 9.24], [-12.33, 2.37, 11.07], [-10.28, 1.19, 12.77], [0.0, 0.0, 14.54], [-0.0, 2.37, 16.31], [-10.28, 1.19, 18.01], [0.0, 0.0, 19.88], [-0.0, 2.37, 21.41], [-10.28, 1.19, 24.55], [0.0, 0.0, 26.08], [-0.0, 2.37, 27.95], [-10.28, 1.19, 29.65], [0.0, 0.0, 31.42], [-0.0, 2.37, 33.2], [-10.27, 1.18, 34.88], [-0.15, 0.14, 36.66], [-0.02, 2.33, 38.3], [-12.33, 4.75, 7.68], [-2.05, 3.56, 9.24], [-2.05, 5.94, 11.07], [-12.33, 4.75, 12.77], [-2.06, 3.56, 14.54], [-2.06, 5.93, 16.31], [-12.33, 4.75, 18.01], [-2.06, 3.56, 19.88], [-2.06, 5.93, 21.41], [-12.33, 4.75, 24.55], [-2.06, 3.56, 26.08], [-2.06, 5.93, 27.95], [-12.33, 4.75, 29.65], [-2.06, 3.56, 31.42], [-2.06, 5.93, 33.2], [-0.0, 4.72, 34.82], [-2.11, 3.6, 36.81], [-2.06, 5.96, 38.33], [-3.06, 1.37, 59.34], [-1.08, 0.54, 59.41], [-6.26, 4.86, 59.25], [-11.07, 6.69, 59.52], [-4.3, 3.23, 59.28], [-12.13, 0.06, 58.63], [-5.45, 3.82, 58.44], [-11.71, 1.28, 57.69], [-4.94, 4.75, 57.25], [-0.26, 6.13, 57.54], [-6.25, 2.72, 57.73], [-12.22, 3.38, 57.44], [-6.36, 6.43, 57.58], [-2.26, 2.26, 57.47], [-8.34, 5.6, 57.37], [-10.15, 3.87, 57.31], [-3.87, 0.46, 57.51], [-3.02, 1.3, 56.48], [-9.22, 4.75, 56.46], [-2.1, 0.44, 55.64], [-8.36, 3.86, 55.53], [-10.06, 5.62, 55.49], [-3.9, 2.06, 55.5], [-12.22, 6.95, 55.49], [-6.17, 3.31, 55.44], [-12.32, 2.58, 55.41], [-6.2, 5.99, 55.36], [-0.68, 4.89, 55.15], [-6.84, 1.23, 55.22], [-0.4, 3.63, 54.33], [-6.56, 7.12, 54.35], [-1.63, 3.17, 53.52], [-7.8, 6.73, 53.52], [-11.59, 3.79, 53.32], [-5.42, 0.23, 53.32], [-3.12, 1.51, 53.28], [-9.29, 5.07, 53.28], [-0.81, 0.24, 53.24], [-6.98, 3.81, 53.24], [-10.77, 6.72, 53.02], [-4.6, 3.16, 53.02], [-12.02, 0.01, 52.21], [-5.85, 3.57, 52.21], [-11.75, 1.27, 51.37], [-5.58, 4.83, 51.37], [-0.08, 6.03, 51.2], [-6.24, 2.47, 51.2], [-0.09, 3.39, 51.14], [-6.25, 6.95, 51.14], [-2.36, 2.05, 51.1], [-8.52, 5.61, 51.1], [-10.25, 3.88, 50.92], [-4.08, 0.32, 50.92], [-3.12, 1.17, 50.08], [-9.29, 4.73, 50.08], [-2.14, 0.31, 49.26], [-8.31, 3.87, 49.26], [-10.07, 5.58, 49.05], [-3.9, 2.02, 49.05], [-12.32, 6.95, 49.02], [-6.15, 3.39, 49.02], [-12.33, 2.47, 48.96], [-6.16, 6.03, 48.96], [-0.67, 4.83, 48.78], [-6.84, 1.27, 48.78], [-0.39, 3.56, 47.94], [-6.55, 0.0, 47.94], [-1.63, 3.17, 47.12], [-7.8, 6.73, 47.12], [-11.59, 3.79, 46.92], [-5.42, 0.23, 46.92], [-3.12, 1.51, 46.87], [-9.29, 5.07, 46.87], [-0.81, 0.24, 46.84], [-6.98, 3.81, 46.84], [-10.77, 6.72, 46.62], [-4.6, 3.16, 46.62], [-12.01, 0.04, 45.83], [-5.85, 3.55, 45.81], [-11.76, 1.28, 44.94], [-5.57, 4.75, 44.9], [-0.1, 6.09, 44.76], [-6.24, 2.41, 44.82], [-0.17, 3.4, 44.71], [-6.22, 6.86, 44.73], [-2.36, 2.09, 44.66], [-8.52, 5.65, 44.7], [-10.3, 3.97, 44.57], [-4.02, 0.28, 44.59], [-3.17, 1.2, 43.68], [-9.35, 4.82, 43.72], [-2.2, 0.35, 42.83], [-8.45, 3.96, 42.79], [-10.12, 5.72, 42.7], [-4.07, 2.03, 42.77], [-0.11, 6.99, 42.78], [-6.09, 2.88, 42.64], [-12.23, 2.6, 42.57], [-6.18, 6.23, 42.38], [-0.68, 4.91, 42.44], [-7.44, 1.17, 42.9], [-0.27, 3.71, 41.52], [-6.96, 0.24, 41.69], [-1.35, 3.3, 40.57], [-8.15, 6.82, 40.88], [-11.32, 4.1, 40.72], [-6.14, 1.25, 40.86], [-9.24, 4.86, 40.82]], "relaxed_positions_A": [[-6.17, 1.19, 7.68], [-8.22, 0.0, 9.24], [-8.22, 2.37, 11.07], [-6.17, 1.19, 12.77], [-8.22, 0.0, 14.54], [-8.22, 2.37, 16.31], [-6.17, 1.19, 18.01], [-8.22, 0.0, 19.88], [-8.22, 2.37, 21.41], [-6.17, 1.19, 24.55], [-8.22, 0.0, 26.08], [-8.22, 2.37, 27.95], [-6.17, 1.19, 29.65], [-8.22, 0.0, 31.42], [-8.22, 2.37, 33.2], [-6.14, 1.18, 34.9], [-8.23, 7.01, 36.72], [-8.23, 2.39, 38.36], [-8.22, 4.75, 7.68], [-10.28, 3.56, 9.24], [-10.27, 5.94, 11.07], [-8.22, 4.75, 12.77], [-10.28, 3.56, 14.54], [-10.28, 5.93, 16.31], [-8.22, 4.75, 18.01], [-10.28, 3.56, 19.88], [-10.28, 5.93, 21.41], [-8.22, 4.75, 24.55], [-10.28, 3.56, 26.08], [-10.28, 5.93, 27.95], [-8.22, 4.75, 29.65], [-10.28, 3.56, 31.42], [-10.28, 5.93, 33.2], [-8.2, 4.76, 34.93], [-10.27, 3.42, 36.79], [-10.33, 6.01, 38.17], [-2.05, 1.19, 7.68], [-4.11, 0.0, 9.24], [-4.11, 2.37, 11.07], [-2.06, 1.19, 12.77], [-4.11, 0.0, 14.54], [-4.11, 2.37, 16.31], [-2.06, 1.19, 18.01], [-4.11, 0.0, 19.88], [-4.11, 2.37, 21.41], [-2.06, 1.19, 24.55], [-4.11, 0.0, 26.08], [-4.11, 2.37, 27.95], [-2.06, 1.19, 29.65], [-4.11, 0.0, 31.42], [-4.11, 2.37, 33.2], [-2.08, 1.2, 34.93], [-4.14, 0.03, 36.8], [-4.08, 2.43, 38.41], [-4.11, 4.75, 7.68], [-6.17, 3.56, 9.24], [-6.16, 5.94, 11.07], [-4.11, 4.75, 12.77], [-6.17, 3.56, 14.54], [-6.17, 5.93, 16.31], [-4.11, 4.75, 18.01], [-6.17, 3.56, 19.88], [-6.17, 5.93, 21.41], [-4.11, 4.75, 24.55], [-6.17, 3.56, 26.08], [-6.17, 5.93, 27.95], [-4.11, 4.75, 29.65], [-6.17, 3.56, 31.42], [-6.17, 5.93, 33.2], [-4.11, 4.76, 34.96], [-6.11, 3.58, 36.85], [-6.13, 5.91, 38.33], [-10.28, 1.19, 7.68], [-12.33, 0.0, 9.24], [-12.33, 2.37, 11.07], [-10.28, 1.19, 12.77], [0.0, 0.0, 14.54], [0.0, 2.37, 16.31], [-10.28, 1.19, 18.01], [0.0, 0.0, 19.88], [0.0, 2.37, 21.41], [-10.28, 1.19, 24.55], [0.0, 0.0, 26.08], [0.0, 2.37, 27.95], [-10.28, 1.19, 29.65], [0.0, 0.0, 31.42], [0.0, 2.37, 33.2], [-10.25, 1.18, 34.93], [-0.21, 0.15, 36.67], [-0.02, 2.31, 38.31], [-12.33, 4.75, 7.68], [-2.05, 3.56, 9.24], [-2.05, 5.94, 11.07], [-12.33, 4.75, 12.77], [-2.06, 3.56, 14.54], [-2.06, 5.93, 16.31], [-12.33, 4.75, 18.01], [-2.06, 3.56, 19.88], [-2.06, 5.93, 21.41], [-12.33, 4.75, 24.55], [-2.06, 3.56, 26.08], [-2.06, 5.93, 27.95], [-12.33, 4.75, 29.65], [-2.06, 3.56, 31.42], [-2.06, 5.93, 33.2], [-0.0, 4.72, 34.85], [-2.11, 3.62, 36.86], [-2.06, 5.99, 38.35], [-3.05, 1.38, 59.35], [-1.07, 0.55, 59.42], [-6.25, 4.87, 59.26], [-11.06, 6.7, 59.53], [-4.29, 3.24, 59.29], [-12.11, 0.07, 58.64], [-5.44, 3.84, 58.45], [-11.7, 1.29, 57.7], [-4.93, 4.76, 57.26], [-0.25, 6.14, 57.55], [-6.24, 2.73, 57.74], [-12.21, 3.39, 57.45], [-6.35, 6.44, 57.59], [-2.25, 2.27, 57.48], [-8.33, 5.62, 57.38], [-10.13, 3.88, 57.32], [-3.85, 0.47, 57.52], [-3.01, 1.31, 56.49], [-9.21, 4.76, 56.47], [-2.08, 0.45, 55.65], [-8.35, 3.87, 55.54], [-10.05, 5.63, 55.5], [-3.89, 2.08, 55.51], [-12.21, 6.96, 55.5], [-6.16, 3.32, 55.45], [-12.31, 2.59, 55.42], [-6.18, 6.0, 55.37], [-0.67, 4.9, 55.16], [-6.83, 1.24, 55.23], [-0.39, 3.64, 54.34], [-6.55, 7.13, 54.36], [-1.62, 3.18, 53.53], [-7.78, 6.74, 53.53], [-11.57, 3.8, 53.33], [-5.41, 0.24, 53.33], [-3.11, 1.52, 53.29], [-9.28, 5.08, 53.29], [-0.8, 0.26, 53.25], [-6.97, 3.82, 53.25], [-10.76, 6.73, 53.03], [-4.59, 3.17, 53.03], [-12.01, 0.02, 52.22], [-5.84, 3.58, 52.22], [-11.73, 1.28, 51.38], [-5.57, 4.84, 51.38], [-0.06, 6.04, 51.21], [-6.23, 2.48, 51.21], [-0.07, 3.4, 51.15], [-6.24, 6.96, 51.15], [-2.34, 2.06, 51.11], [-8.51, 5.62, 51.11], [-10.24, 3.89, 50.93], [-4.07, 0.33, 50.93], [-3.11, 1.18, 50.09], [-9.27, 4.74, 50.09], [-2.13, 0.32, 49.27], [-8.3, 3.88, 49.27], [-10.05, 5.59, 49.06], [-3.89, 2.03, 49.06], [-12.31, 6.96, 49.03], [-6.14, 3.4, 49.03], [-12.31, 2.48, 48.97], [-6.15, 6.04, 48.97], [-0.66, 4.84, 48.79], [-6.83, 1.28, 48.79], [-0.38, 3.57, 47.95], [-6.54, 0.01, 47.95], [-1.62, 3.18, 47.13], [-7.78, 6.74, 47.13], [-11.57, 3.8, 46.93], [-5.41, 0.24, 46.93], [-3.11, 1.52, 46.88], [-9.28, 5.08, 46.88], [-0.8, 0.26, 46.85], [-6.97, 3.82, 46.85], [-10.76, 6.73, 46.63], [-4.59, 3.17, 46.63], [-11.99, 0.08, 45.84], [-5.84, 3.56, 45.81], [-11.72, 1.34, 44.99], [-5.55, 4.78, 44.92], [-0.07, 6.14, 44.75], [-6.22, 2.43, 44.82], [-0.15, 3.42, 44.7], [-6.22, 6.86, 44.72], [-2.36, 2.06, 44.68], [-8.53, 5.65, 44.72], [-10.3, 3.98, 44.57], [-4.02, 0.25, 44.6], [-3.17, 1.18, 43.69], [-9.33, 4.81, 43.72], [-2.19, 0.34, 42.84], [-8.41, 3.94, 42.83], [-10.1, 5.71, 42.7], [-4.07, 2.02, 42.79], [-0.11, 6.98, 42.74], [-6.08, 2.88, 42.62], [-12.24, 2.62, 42.59], [-6.17, 6.24, 42.42], [-0.7, 4.92, 42.46], [-7.43, 1.18, 42.89], [-0.29, 3.71, 41.52], [-6.95, 0.23, 41.7], [-1.38, 3.31, 40.6], [-8.13, 6.81, 40.88], [-11.33, 4.11, 40.73], [-6.12, 1.23, 40.89], [-9.23, 4.84, 40.79]], "largest_force_eV_per_A": 0.244}, "notes_on_the_results": {"warnings": ["BiPO₄'s bare levels, and so the dipole, are those of its partly filled plane, and may be far from a real surface's. So may the line-up, where the crystals hardly bond.", "The joined cell has rearranged, moving an atom of O in BiPO₄ by 1.3 Å, and another search could end elsewhere.", "Alone, the slab of BiPO₄ has rearranged, moving an atom of O by 1.3 Å, much as in the joined cell. Its bare levels are that slab's, and the work is measured against it.", "The comparison with measurements had no search of the whole zone, and took every spin–orbit shift from r²SCAN, so it doesn't test how the edges of Ge₂As₂Te₅ and BiPO₄ are found here."]}, "run_times": ["structure search with the learned potential PET-MAD and D3 (216 atoms): 590 s on 16 vCPUs (Intel Xeon).", "r²SCAN+rVV10 potentials and edges of a bulk crystal in our DFT code, 2 runs (9 to 18 atoms): 7 to 10 s each on 16 vCPUs (AMD EPYC, Intel Xeon).", "HSE06 band edges of a bulk crystal in our DFT code, 2 runs (9 to 18 atoms): 16 to 23 s each on 16 vCPUs (AMD EPYC, Intel Xeon).", "r²SCAN+rVV10 relaxation of a slab in our DFT code, 3 runs (108 to 216 atoms): 175 to 2,375 s each on 16 vCPUs (AMD EPYC, Intel Xeon).", "r²SCAN+rVV10 single point of a slab in our DFT code, 3 runs (108 to 216 atoms): 71 to 608 s each on 16 vCPUs (AMD EPYC, Intel Xeon).", "HSE06 band edges of Ge₂As₂Te₅, at listed points and over the zone, in our DFT code (9 atoms): 25 s on 16 vCPUs (AMD EPYC).", "HSE06 band edges of Ge₂As₂Te₅ over the zone, without and with spin–orbit coupling, each started from r²SCAN, in our DFT code (9 atoms): 273 s on 16 vCPUs (Intel Xeon).", "HSE06 band edges of BiPO₄, at listed points and over the zone, in our DFT code (18 atoms): 28 s on 16 vCPUs (AMD EPYC).", "HSE06 band edges of BiPO₄ over the zone, without and with spin–orbit coupling, each started from r²SCAN, in our DFT code (18 atoms): 442 s on 16 vCPUs (Intel Xeon)."]}